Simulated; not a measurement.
{"series": "Paramagnetic pairs with an interstitial N in wurtzite GaN, at the charge -1", "what_changes": "its partner (a small v is a vacancy)", "about": "These values are gathered from the members' own records, and the series may have further members that aren't given here. A pair of members is compared in the methods that have both. The methods disagree on it if two put it in opposite orders, each by more than any stated margin, and it's otherwise too close to tell if one is within that margin. Signs are counted likewise. A percentage is null where the mean size is within the margin. Agreement between methods doesn't show that they're right.", "quantities": [{"quantity": "the principal hyperfine coupling of ⁶⁹Ga, for the shell and along the axis where it's largest in HSE06, in MHz", "methods_and_checks": ["These are calculated by DFT in VASP, in HSE06, a dielectric-dependent PBE0, r²SCAN and PBEsol, all at HSE06's static structure, with no spin–orbit coupling. Even in the hybrids, a small isotropic part can be off by tens of per cent or more for that reason, as each record's tests on radicals show. Each cell has one k-point. For the same spin density a coupling goes as 1/S. Against measured couplings, HSE06's median error in size was 7% for nuclei other than transition-metal guests' own, which passed our check, and 39% for those, which missed it: d³ and d⁵ ions were too small, and the d⁷ and d⁸ ions of Co, Ni and Cu too large."], "members": [{"member": "Fe_Ga, S = 3/2", "HSE06": 19.8, "DD-PBE0": 21.6, "r²SCAN": 25.7, "PBEsol": 31.8}, {"member": "Mn_Ga, S = 2", "HSE06": 23.9, "DD-PBE0": 23.8, "r²SCAN": 26.3, "PBEsol": 25.5}], "agreement": {"margin": 1.0, "all methods": {"on_each_member's_sign": {"agree": 2, "disagree": 0}, "on_each_pair's_order": {"agree": 0, "disagree": 1}}, "DD-PBE0 against HSE06": {"on_each_member's_sign": {"agree": 2, "disagree": 0}, "on_each_pair's_order": {"agree": 1, "disagree": 0}, "mean_difference": 0.85, "mean_absolute_difference_as_percent_of_the_mean_size": 4.3, "mean_absolute_difference_in_changes_between_members_as_percent_of_their_mean_size": 46.3}, "r²SCAN against HSE06": {"on_each_member's_sign": {"agree": 2, "disagree": 0}, "on_each_pair's_order": {"agree": 0, "disagree": 0, "too_close_to_tell": 1}, "mean_difference": 4.15, "mean_absolute_difference_as_percent_of_the_mean_size": 19.0, "mean_absolute_difference_in_changes_between_members_as_percent_of_their_mean_size": 85.4}, "PBEsol against HSE06": {"on_each_member's_sign": {"agree": 2, "disagree": 0}, "on_each_pair's_order": {"agree": 0, "disagree": 1}, "mean_difference": 6.8, "mean_absolute_difference_as_percent_of_the_mean_size": 31.1, "mean_absolute_difference_in_changes_between_members_as_percent_of_their_mean_size": 253.7}}}, {"quantity": "the principal hyperfine coupling of ¹⁴N, for the shell and along the axis where it's largest in HSE06, in MHz", "methods_and_checks": ["These are calculated by DFT in VASP, in HSE06, a dielectric-dependent PBE0, r²SCAN and PBEsol, all at HSE06's static structure, with no spin–orbit coupling. Even in the hybrids, a small isotropic part can be off by tens of per cent or more for that reason, as each record's tests on radicals show. Each cell has one k-point. For the same spin density a coupling goes as 1/S. Against measured couplings, HSE06's median error in size was 7% for nuclei other than transition-metal guests' own, which passed our check, and 39% for those, which missed it: d³ and d⁵ ions were too small, and the d⁷ and d⁸ ions of Co, Ni and Cu too large."], "members": [{"member": "Fe_Ga, S = 3/2", "HSE06": 7.81, "DD-PBE0": 8.13, "r²SCAN": 10.1, "PBEsol": 8.95}, {"member": "Mn_Ga, S = 2", "HSE06": -5.27, "DD-PBE0": -4.23, "r²SCAN": -3.99, "PBEsol": -2.03}], "agreement": {"margin": 1.0, "all methods": {"on_each_member's_sign": {"agree": 2, "disagree": 0}, "on_each_pair's_order": {"agree": 1, "disagree": 0}}, "DD-PBE0 against HSE06": {"on_each_member's_sign": {"agree": 2, "disagree": 0}, "on_each_pair's_order": {"agree": 1, "disagree": 0}, "mean_difference": 0.68, "mean_absolute_difference_as_percent_of_the_mean_size": 10.4, "mean_absolute_difference_in_changes_between_members_as_percent_of_their_mean_size": 5.5}, "r²SCAN against HSE06": {"on_each_member's_sign": {"agree": 2, "disagree": 0}, "on_each_pair's_order": {"agree": 1, "disagree": 0}, "mean_difference": 1.78, "mean_absolute_difference_as_percent_of_the_mean_size": 27.3, "mean_absolute_difference_in_changes_between_members_as_percent_of_their_mean_size": 7.7}, "PBEsol against HSE06": {"on_each_member's_sign": {"agree": 2, "disagree": 0}, "on_each_pair's_order": {"agree": 1, "disagree": 0}, "mean_difference": 2.19, "mean_absolute_difference_as_percent_of_the_mean_size": 33.5, "mean_absolute_difference_in_changes_between_members_as_percent_of_their_mean_size": 16.1}}}]}